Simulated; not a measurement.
{"formula": "Sr2NiAl4Ge2", "space_group": "I4/mmm", "property": "Bader charges", "method": {"name": "r²SCAN, with Bader's analysis of the density", "program": "our DFT code", "known_error": "In our tests on over 100 crystals, our DFT code's and VASP's mean charges of an element differed by 0.01 e in the median, and by about 0.3 e at most, in perchlorates, where our DFT code's match a calculation with all the electrons."}, "notes": ["A Bader charge is not an oxidation state: in a salt it's usually smaller, and in an alloy it also counts how the atoms share the space.", "Our own script averages the atoms' charges, and gives any maximum of the density on a bond between two like atoms of a non-metal or metalloid to those atoms.", "Electrons between the atoms, as in an electride, count as an atom's unless the density has a maximum there."], "structure": {"cell": {"a": 4.229, "c": 20.702}, "sites": [["Sr", "4e", 0, 0, 0.1844], ["Ni", "2a", 0, 0, 0], ["Al", "8g", 0, 0.5, 0.0625], ["Ge", "4e", 0, 0, 0.3553]], "relaxed_in": "r²SCAN", "starting_structure": "a guess, made by putting other elements into another crystal's structure, and relaxing or resizing it with learned potentials"}, "values": {"mean_charges_e": {"Sr": 1.26, "Ni": -3.71, "Al": 1.45, "Ge": -2.3}, "mean_basin_volumes_Å3": {"Sr": 20.4, "Ni": 30.8, "Al": 10.0, "Ge": 36.8}}, "ground_state": {"method": "r²SCAN", "program": "our DFT code", "energy_above_hull_meV_per_atom": 1, "magnetic_order": "none"}, "run_times": {"this_property": ["Our DFT code, r²SCAN single point with Bader charges (9 atoms, 576 k-points): 28 s on 4 vCPUs (AMD EPYC)."]}}